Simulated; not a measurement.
{"material": "Pm-3n Nb₃Sn(111) on I4/mmm Bi₂O₂Se(101)", "family": "metals on semiconductors and insulators", "design": {"substrate": "Bi2O2Se", "film": "Nb3Sn", "fit": 1}, "method": "One abrupt interface between two stoichiometric slabs in vacuum, at 0 K, with the film strained to the substrate. Indices are on the axes of each space group's standard setting. Each crystal was relaxed beforehand in r²SCAN+rVV10 in VASP. The learned potential PET-MAD ranked its faces and endings, and with D3 chose the arrangement, and but for magnetic metals and some other magnets set the film's thinning and inner displacements and each slab's far face, which DFT holds as they are. r²SCAN+rVV10 in our DFT code (PAW, 480 eV, dipole correction) relaxed up to 6 Å on each side of the interface, and the same atoms of each slab alone, for up to three pairs of endings. The values are those of the pair with the highest work of separation less the cost of its two cuts, which is the potential's less what the bare slabs gain in DFT. Band edges are those of the unstrained bulk crystals in HSE06, plus any spin–orbit shift, lined up by the atoms' potentials in each slab's middle, and followed to the interface along any field there. The spin–orbit shifts of Bi₂O₂Se are HSE06's own, on that build. They're how far the whole zone's edges move, against the mean potential, when the coupling is turned on.", "check_against_measurements": {"summary": "The barriers were compared with published measurements on 249 pairs, whatever face was measured and with a pair's two barriers related by its measured gap, and were 0.45 eV off for electrons and 0.53 for holes (root mean square), with the largest misses on wide gaps. Their differences between two substrates under one metal beat predicting none, though for electrons only narrowly without the gaps of over 5 eV, but those between two metals on one substrate didn't: they were 0.44 eV off against 0.38, though 70% of those measured at 0.2 eV or more had the right sign. The works were compared with those of 62 pairs, mostly from liquid drops on ceramics or glass and then raised by 28% (the median by which the solid metals' calculated surface energies exceed their liquids' measured surface tensions), and were 0.76 J/m² too high on average, most of all on nitrides, SiC and diamond, and their differences were worse than predicting none (1.04 against 0.54 J/m²). The dipole is unchecked. Where two metals' barriers were calculated to differ by 0.65 eV or more, the measured difference was typically a third of that, so a ranking of metals is the calculation's, and may not hold in real contacts. The 25 electron barriers that were calculated at 0.6 eV or less, with 1.5 eV or more for holes, were 0.5 eV too low on average. About a fifth of the library was added after this comparison: most of its magnets, ordered alloys and semimetals, every crystal of over 24 atoms, and those with Pr, Nd or a noble gas. Eleven electron barriers with those metals, seven of them Cr's, were then 0.77 eV off, or 0.43 without Cr on BN, which was 2.2 eV too low. Three more were stopped unfinished.", "properties": {"electron barrier": {"bar": "missed, with an error in a change of substrate of 0.63 eV, against a bar of 0.40 and 1.31 for predicting no change", "least_change_taken_as_resolved": "0.65 eV"}, "hole barrier": {"bar": "missed, with an error in a change of substrate of 0.80 eV, against a bar of 0.40 and 1.71 for predicting no change", "least_change_taken_as_resolved": "0.8 eV"}}, "failed": {"a barrier's change between two metals on one substrate": "an error of 0.44 eV, against a bar of 0.40 and 0.38 for predicting no change", "work of separation": "an error in a change of 1.04 J/m², against a bar of 0.45 and 0.54 for predicting no change"}}, "known_limit": "Against measurements of liquid metals on crystals with a gap, this method's works of separation did worse than predicting no change. They are those of ideal, clean faces, and can be many times the measured ones, above all on diamond, SiC and nitrides. Our DFT code often warns that a k-mesh, which is shifted off Γ, lacks the crystal's symmetry. For 107 bulk crystals with that warning, the HSE06 gaps were within 0.1 eV of VASP's. Its effect on the slabs is untested.", "warnings": ["Nothing tests how far the two crystals would react in time, or whether this interface could be grown. Other faces, endings or oxygen contents can give very different values."], "caution": "Some of these results are doubtful; see the notes after them.", "substrate": {"formula": "Bi2O2Se", "space_group": "I4/mmm", "lattice_lengths_A": [3.884, 3.884, 12.224], "face": "(101)", "cells_in_the_ending": 1, "outer_planes_before_relaxing": "Bi, O at 0.4 Å, Se at 1.3 Å, O at 2.2 Å", "on_the_relaxed_bare_face": "each element's outermost atom lies at a depth of 0.0 Å for Bi, 0.2 Å for O and 1.1 Å for Se", "hse06_gap_eV": 0.86, "r2scan_rvv10_gap_without_spin_orbit_coupling_eV": 0.85, "spin_orbit_coupling_included": true, "bare_ionisation_energy_eV": 4.84, "bare_electron_affinity_eV": 3.98}, "film": {"formula": "Nb3Sn", "space_group": "Pm-3n", "lattice_lengths_A": [5.291, 5.291, 5.291], "face": "(111)", "cells_in_the_ending": 1, "outer_planes_before_relaxing": "Nb₃, Sn at 0.8 Å, Nb₃ at 1.5 Å, Sn at 2.3 Å", "on_the_relaxed_bare_face": "each element's outermost atom lies at a depth of 0.0 Å for Nb and 0.5 Å for Sn", "note": "The lattice lengths are the unstrained crystal's, and the bare levels the strained film's.", "bare_work_function_eV": 3.77}, "fit": "2 cells of Nb₃Sn(111) on 4 of Bi₂O₂Se(101), with [10-1] along [010], in 99.6 Å² and 184 atoms; the film is strained by +3.8% and −1.0% in the plane and −1.3% along its normal", "values": {"electron_barrier_eV": null, "hole_barrier_eV": null, "work_of_separation_J_per_m2": 2.86, "shortest_distance_across_A": 1.86, "interface_dipole_eV": null}, "standard_errors": {"electron_barrier_eV": null, "hole_barrier_eV": null, "interface_dipole_eV": null}, "definitions": {"electron_barrier_eV": "The substrate's conduction edge less the Fermi level.", "hole_barrier_eV": "The Fermi level less the substrate's valence edge.", "work_of_separation_J_per_m2": "The energy to part the interface into two relaxed slabs, with the film still strained.", "shortest_distance_across_A": "The shortest distance between an atom of the substrate and one of the film.", "interface_dipole_eV": "How far joining raises the film's levels against the substrate's, from where a common vacuum level puts them.", "standard_errors": "Rough allowances for tied endings, a field in a slab, charge in r²SCAN's bands or a semimetal's gap on the k-mesh. They aren't statistical, and leave out the method's own error."}, "search": ["the learned potential PET-MAD, with D3's dispersion, relaxed 32 placings of 2 pairs of endings, and has a work of separation of 2.92 J/m² for this one", "Bi₂O₂Se ends, before relaxing and in one cell of its face, in Bi, O at 0.4 Å, Se at 1.3 Å, O at 2.2 Å", "Nb₃Sn ends, before relaxing and in one cell of its face, in Nb₃, Sn at 0.8 Å, Nb₃ at 1.5 Å, Sn at 2.3 Å"], "other_endings": null, "bonding": "shortest distance across 1.86 Å (Nb–O, the film's atom first); contacts within 1.17 times their covalent radii and 0.7 Å of both atoms' shortest: Nb–O 7.0 per nm² at 1.86–2.09 Å, Nb–Se 6.0 per nm² at 2.54–2.75 Å, Nb–Bi 9.0 per nm² at 2.80–3.30 Å, Sn–Bi 2.0 per nm² at 2.97–3.16 Å", "structure": {"cell_A": [[-7.769, 0.0, 0.0], [0.0, -12.826, 0.0], [0.0, 0.0, 48.0]], "symbols": "Bi O Se O Bi Bi O Se O Bi Bi O Se O Bi Bi O Se O Bi Bi O Se O Bi Bi O Se O Bi Bi O Se O Bi Bi O Se O Bi Bi O Se O Bi Bi O Se O Bi Bi O Se O Bi Bi O Se O Bi Bi O Se O Bi Bi O Se O Bi Bi O Se O Bi Bi O Se O Bi Bi O Se O Bi Bi O Se O Bi Bi O Se O Bi Bi O Se O Bi Bi O Se O Bi Bi O Se O Bi Bi O Se O Bi Bi O Se O Bi Sn Nb Nb Nb Sn Nb Nb Nb Sn Nb Nb Nb Sn Nb Nb Nb Sn Nb Nb Nb Sn Nb Nb Nb Sn Nb Nb Nb Sn Nb Nb Nb Sn Nb Nb Nb Sn Nb Nb Nb Sn Nb Nb Nb Sn Nb Nb Nb Sn Nb Nb Nb Sn Nb Nb Nb Sn Nb Nb Nb Sn Nb Nb Nb", "substrate_atoms": 120, "positions_from_the_learned_potential_A": [[-5.84, -5.06, 7.14], [-3.89, -3.82, 7.32], [-5.82, -0.58, 8.24], [-5.83, -4.18, 9.12], [-3.89, -2.99, 9.33], [-5.83, -5.95, 10.72], [-3.88, -4.66, 11.0], [-5.83, -1.71, 11.92], [-5.83, -5.21, 12.85], [-3.88, -4.01, 13.23], [-3.88, -0.59, 14.32], [-3.88, -5.8, 14.7], [-5.83, -2.88, 15.63], [-5.83, -6.38, 16.55], [-3.88, -5.18, 16.93], [-3.88, -1.76, 18.02], [-5.83, -0.56, 18.4], [-5.83, -4.06, 19.33], [-3.88, -1.15, 20.25], [-3.88, -6.36, 20.64], [-3.88, -2.94, 21.72], [-5.83, -1.74, 22.1], [-5.85, -5.23, 23.04], [-3.85, -2.28, 23.98], [-5.78, -1.21, 24.32], [-3.66, -4.04, 25.6], [-5.86, -2.98, 25.66], [-5.47, -5.55, 28.42], [-3.01, -3.84, 27.99], [-5.92, -1.95, 28.14], [-1.96, -5.06, 7.14], [-0.0, -3.82, 7.32], [-1.94, -0.58, 8.24], [-1.94, -4.18, 9.12], [-0.0, -2.99, 9.33], [-1.94, -5.95, 10.72], [-7.77, -4.66, 11.0], [-1.94, -1.71, 11.92], [-1.94, -5.21, 12.85], [-0.0, -4.01, 13.23], [-0.0, -0.59, 14.32], [-0.0, -5.8, 14.7], [-1.94, -2.88, 15.63], [-1.94, -6.38, 16.55], [-0.0, -5.18, 16.93], [-0.0, -1.76, 18.02], [-1.94, -0.56, 18.4], [-1.94, -4.06, 19.33], [-0.0, -1.15, 20.25], [-0.0, -6.36, 20.64], [-0.0, -2.94, 21.72], [-1.94, -1.74, 22.1], [-2.05, -5.18, 23.18], [-0.02, -2.29, 23.93], [-1.94, -1.14, 24.3], [-7.76, -4.05, 25.42], [-1.86, -2.85, 25.7], [-2.47, -6.53, 27.03], [-0.24, -4.08, 27.72], [-2.8, -1.01, 28.94], [-3.9, -11.47, 7.14], [-1.94, -10.23, 7.32], [-3.88, -6.99, 8.24], [-3.89, -10.59, 9.12], [-1.94, -9.4, 9.33], [-3.89, -12.37, 10.72], [-1.94, -11.07, 11.0], [-3.88, -8.12, 11.92], [-3.88, -11.62, 12.85], [-1.94, -10.42, 13.23], [-1.94, -7.0, 14.32], [-1.94, -12.21, 14.7], [-3.88, -9.3, 15.63], [-3.88, -12.8, 16.55], [-1.94, -11.6, 16.93], [-1.94, -8.17, 18.02], [-3.88, -6.97, 18.4], [-3.88, -10.47, 19.33], [-1.94, -7.56, 20.25], [-1.94, -12.77, 20.64], [-1.94, -9.35, 21.72], [-3.88, -8.15, 22.1], [-3.91, -11.61, 23.06], [-1.96, -8.65, 23.91], [-3.85, -7.49, 24.26], [-1.95, -10.39, 25.62], [-3.8, -9.22, 25.71], [-4.21, -12.47, 26.71], [-1.92, -9.98, 27.83], [-4.88, -9.03, 27.73], [-0.02, -11.47, 7.14], [-5.83, -10.23, 7.32], [-7.76, -6.99, 8.24], [-0.0, -10.59, 9.12], [-5.83, -9.4, 9.33], [-0.0, -12.37, 10.72], [-5.83, -11.07, 11.0], [-0.0, -8.12, 11.92], [-0.0, -11.62, 12.85], [-5.83, -10.42, 13.23], [-5.83, -7.0, 14.32], [-5.83, -12.21, 14.7], [-0.0, -9.3, 15.63], [-0.0, -12.8, 16.55], [-5.83, -11.6, 16.93], [-5.83, -8.17, 18.02], [-0.0, -6.97, 18.4], [-0.0, -10.47, 19.33], [-5.83, -7.56, 20.25], [-5.83, -12.77, 20.64], [-5.83, -9.35, 21.72], [-0.0, -8.15, 22.1], [-7.77, -11.64, 23.09], [-5.83, -8.65, 23.91], [-0.03, -7.58, 24.31], [-5.94, -10.55, 25.16], [-0.03, -9.29, 25.65], [-7.54, -12.04, 27.47], [-6.46, -10.03, 29.41], [-0.03, -7.4, 28.6], [-7.06, -11.78, 40.86], [-2.3, -12.38, 39.97], [-1.07, -7.57, 39.95], [-6.05, -8.95, 39.95], [-3.16, -9.62, 39.43], [-0.38, -0.51, 38.64], [-5.07, -11.84, 38.66], [-0.2, -10.07, 38.66], [-7.04, -7.48, 37.7], [-2.17, -7.99, 37.18], [-5.09, -9.63, 37.15], [-2.15, -11.21, 37.15], [-7.05, -11.74, 36.36], [-0.28, -9.07, 35.58], [-5.1, -7.46, 35.59], [-4.17, -12.26, 35.6], [-3.16, -9.6, 34.83], [-6.06, -10.07, 34.09], [-1.23, -11.7, 34.09], [-6.02, -0.52, 34.1], [-7.05, -7.41, 33.39], [-4.2, -11.23, 32.59], [-1.2, -9.56, 32.56], [-4.21, -7.96, 32.57], [-7.02, -11.72, 31.89], [-2.06, -12.2, 31.18], [-1.2, -7.34, 31.16], [-6.32, -8.96, 31.09], [-3.29, -9.66, 30.44], [-0.07, -0.55, 29.69], [-5.31, -11.73, 29.1], [-0.73, -10.33, 29.2], [-3.17, -5.37, 40.86], [-6.18, -5.96, 39.97], [-4.95, -1.16, 39.95], [-2.16, -2.54, 39.95], [-7.05, -3.2, 39.43], [-4.26, -6.92, 38.64], [-1.19, -5.42, 38.66], [-4.08, -3.66, 38.66], [-3.15, -1.07, 37.7], [-6.06, -1.57, 37.18], [-1.21, -3.22, 37.15], [-6.04, -4.79, 37.15], [-3.16, -5.32, 36.36], [-4.17, -2.66, 35.58], [-1.21, -1.04, 35.59], [-0.28, -5.85, 35.6], [-7.04, -3.19, 34.83], [-2.16, -3.71, 34.09], [-5.1, -5.32, 34.08], [-2.17, -6.93, 34.06], [-3.16, -1.02, 33.36], [-0.28, -4.84, 32.58], [-5.03, -3.17, 32.61], [-0.26, -1.51, 32.65], [-3.17, -5.33, 31.8], [-5.94, -6.01, 30.98], [-5.03, -0.92, 31.01], [-2.13, -2.7, 31.23], [-7.06, -3.21, 30.54], [-3.65, -7.0, 29.42], [-1.48, -4.75, 28.9], [-4.15, -3.71, 29.6]], "relaxed_positions_A": [[-5.84, -5.06, 7.14], [-3.89, -3.82, 7.32], [-5.82, -0.58, 8.24], [-5.83, -4.18, 9.12], [-3.89, -2.99, 9.33], [-5.83, -5.95, 10.72], [-3.88, -4.66, 11.0], [-5.83, -1.71, 11.92], [-5.83, -5.21, 12.85], [-3.88, -4.01, 13.23], [-3.88, -0.59, 14.32], [-3.88, -5.8, 14.7], [-5.83, -2.88, 15.63], [-5.83, -6.38, 16.55], [-3.88, -5.18, 16.93], [-3.88, -1.76, 18.02], [-5.83, -0.56, 18.4], [-5.83, -4.06, 19.33], [-3.88, -1.15, 20.25], [-3.88, -6.36, 20.64], [-3.88, -2.94, 21.72], [-5.83, -1.74, 22.1], [-5.84, -5.24, 22.97], [-3.86, -2.25, 23.95], [-5.79, -1.2, 24.3], [-3.65, -4.01, 25.7], [-5.9, -2.96, 25.67], [-5.49, -5.52, 28.33], [-3.02, -3.79, 27.9], [-5.92, -1.97, 28.09], [-1.96, -5.06, 7.14], [-0.0, -3.82, 7.32], [-1.94, -0.58, 8.24], [-1.94, -4.18, 9.12], [-0.0, -2.99, 9.33], [-1.94, -5.95, 10.72], [-7.77, -4.66, 11.0], [-1.94, -1.71, 11.92], [-1.94, -5.21, 12.85], [0.0, -4.01, 13.23], [0.0, -0.59, 14.32], [0.0, -5.8, 14.7], [-1.94, -2.88, 15.63], [-1.94, -6.38, 16.55], [0.0, -5.18, 16.93], [0.0, -1.76, 18.02], [-1.94, -0.56, 18.4], [-1.94, -4.06, 19.33], [0.0, -1.15, 20.25], [0.0, -6.36, 20.64], [0.0, -2.94, 21.72], [-1.94, -1.74, 22.1], [-2.04, -5.22, 23.11], [-0.02, -2.28, 23.91], [-1.94, -1.13, 24.26], [-7.77, -4.06, 25.49], [-1.84, -2.84, 25.67], [-2.42, -6.53, 27.02], [-0.27, -4.01, 27.68], [-2.8, -0.97, 28.95], [-3.9, -11.47, 7.14], [-1.94, -10.23, 7.32], [-3.88, -6.99, 8.24], [-3.89, -10.59, 9.12], [-1.94, -9.4, 9.33], [-3.89, -12.37, 10.72], [-1.94, -11.07, 11.0], [-3.88, -8.12, 11.92], [-3.88, -11.62, 12.85], [-1.94, -10.42, 13.23], [-1.94, -7.0, 14.32], [-1.94, -12.21, 14.7], [-3.88, -9.3, 15.63], [-3.88, -12.8, 16.55], [-1.94, -11.6, 16.93], [-1.94, -8.17, 18.02], [-3.88, -6.97, 18.4], [-3.88, -10.47, 19.33], [-1.94, -7.56, 20.25], [-1.94, -12.77, 20.64], [-1.94, -9.35, 21.72], [-3.88, -8.15, 22.1], [-3.9, -11.64, 22.99], [-1.95, -8.62, 23.88], [-3.84, -7.48, 24.25], [-1.93, -10.4, 25.6], [-3.76, -9.24, 25.67], [-4.21, -12.55, 26.78], [-1.92, -9.97, 27.75], [-4.79, -8.99, 27.73], [-0.02, -11.47, 7.14], [-5.83, -10.23, 7.32], [-7.76, -6.99, 8.24], [-0.0, -10.59, 9.12], [-5.83, -9.4, 9.33], [-0.0, -12.37, 10.72], [-5.83, -11.07, 11.0], [0.0, -8.12, 11.92], [0.0, -11.62, 12.85], [-5.83, -10.42, 13.23], [-5.83, -7.0, 14.32], [-5.83, -12.21, 14.7], [0.0, -9.3, 15.63], [0.0, -12.8, 16.55], [-5.83, -11.6, 16.93], [-5.83, -8.17, 18.02], [0.0, -6.97, 18.4], [0.0, -10.47, 19.33], [-5.83, -7.56, 20.25], [-5.83, -12.77, 20.64], [-5.83, -9.35, 21.72], [0.0, -8.15, 22.1], [-7.76, -11.63, 23.02], [-5.83, -8.64, 23.92], [-0.04, -7.54, 24.27], [-5.94, -10.44, 25.28], [-0.06, -9.26, 25.61], [-7.52, -12.03, 27.41], [-6.46, -9.94, 29.3], [-0.06, -7.36, 28.62], [-7.05, -11.76, 40.83], [-2.29, -12.36, 39.94], [-1.06, -7.55, 39.92], [-6.04, -8.93, 39.92], [-3.15, -9.6, 39.4], [-0.37, -0.49, 38.61], [-5.07, -11.82, 38.63], [-0.19, -10.05, 38.63], [-7.03, -7.46, 37.67], [-2.16, -7.97, 37.15], [-5.09, -9.61, 37.12], [-2.15, -11.18, 37.12], [-7.04, -11.72, 36.33], [-0.27, -9.05, 35.55], [-5.09, -7.44, 35.56], [-4.16, -12.24, 35.57], [-3.15, -9.58, 34.8], [-6.03, -10.07, 34.07], [-1.22, -11.67, 34.09], [-6.03, -0.51, 34.07], [-7.04, -7.4, 33.36], [-4.21, -11.2, 32.53], [-1.16, -9.55, 32.54], [-4.22, -7.9, 32.55], [-7.0, -11.7, 31.87], [-2.04, -12.16, 31.15], [-1.22, -7.33, 31.16], [-6.29, -9.0, 31.07], [-3.25, -9.6, 30.42], [-0.02, -0.52, 29.63], [-5.36, -11.71, 29.14], [-0.71, -10.32, 29.13], [-3.17, -5.35, 40.83], [-6.17, -5.94, 39.94], [-4.94, -1.14, 39.92], [-2.15, -2.52, 39.92], [-7.04, -3.18, 39.4], [-4.25, -6.9, 38.61], [-1.18, -5.4, 38.63], [-4.07, -3.64, 38.63], [-3.14, -1.05, 37.67], [-6.05, -1.55, 37.15], [-1.2, -3.2, 37.12], [-6.03, -4.77, 37.12], [-3.15, -5.3, 36.33], [-4.16, -2.64, 35.55], [-1.21, -1.02, 35.56], [-0.27, -5.82, 35.57], [-7.04, -3.17, 34.8], [-2.16, -3.69, 34.04], [-5.09, -5.3, 34.05], [-2.16, -6.92, 34.03], [-3.16, -0.97, 33.35], [-0.28, -4.83, 32.56], [-5.01, -3.12, 32.57], [-0.28, -1.46, 32.61], [-3.17, -5.3, 31.78], [-5.97, -5.96, 30.96], [-5.02, -0.91, 31.02], [-2.17, -2.66, 31.24], [-7.08, -3.18, 30.54], [-3.67, -6.91, 29.42], [-1.53, -4.71, 28.92], [-4.16, -3.71, 29.54]], "largest_force_eV_per_A": 0.048}, "notes_on_the_results": {"warnings": ["The Fermi level has reached r²SCAN's own conduction band, whose carriers hold it back, so the barriers are less sure. The edges are read just behind the relaxed atoms.", "The joined cell has rearranged, moving an atom of Se in Bi₂O₂Se by 1.9 Å, and another search could end elsewhere.", "The crystals have begun to react or mix, and the values include that. These atoms have lost at least half of their shortest bonds to their own crystal, and are bonded to the other: 2 O of Bi₂O₂Se (from Bi to Nb) and 2 Bi of Bi₂O₂Se (from O to Nb).", "The comparison with measurements had no search of the whole zone, and took every spin–orbit shift from r²SCAN, so it doesn't test how the edges of Bi₂O₂Se are found here."], "why_null": "Values of electron_barrier_eV, hole_barrier_eV, interface_dipole_eV and other_endings that aren't known to be sound are left out."}, "run_times": ["structure search with the learned potential PET-MAD and D3 (184 atoms): 526 s on 16 vCPUs (AMD EPYC).", "r²SCAN+rVV10 potentials and edges of a bulk crystal in our DFT code (5 atoms): 5 s on 16 vCPUs (AMD EPYC).", "HSE06 band edges of a bulk crystal in our DFT code (5 atoms): 6 s on 16 vCPUs (AMD EPYC).", "r²SCAN+rVV10 relaxation of a slab in our DFT code, 5 runs (64 to 184 atoms): 93 to 2,060 s each on 16 vCPUs (AMD EPYC, Intel Xeon).", "r²SCAN+rVV10 single point of a slab in our DFT code, 2 runs (184 atoms): 456 to 648 s each on 60 vCPUs (Intel Xeon).", "r²SCAN+rVV10 single point of a slab in our DFT code, 3 runs (64 to 120 atoms): 73 to 325 s each on 16 vCPUs (AMD EPYC).", "HSE06 band edges of Bi₂O₂Se, at listed points and over the zone, in our DFT code (5 atoms): 14 s on 16 vCPUs (AMD EPYC).", "HSE06 band edges of Bi₂O₂Se over the zone, without and with spin–orbit coupling, each started from r²SCAN, in our DFT code (5 atoms): 34 s on 16 vCPUs (Intel Xeon)."]}